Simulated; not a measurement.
{"formula": "BaIn2Si3O10", "space_group": "P2_1/m", "property": "band gap", "method": {"name": "HSE06, without phonons or spin–orbit coupling, but for the values that name the coupling", "program": "dft"}, "notes": ["Coordinates of k are in the reciprocal axes of the conventional cell."], "values": {"band_gap_eV": 4.91, "gap_type": "indirect, but nearly direct", "valence_top_at": "zone-boundary point k = (0, 0, 0.5)", "conduction_bottom_at": "Γ", "least_direct_gap_eV": 4.94, "least_direct_gap_at": "Γ", "band_gap_with_spin_orbit_eV": 4.91}, "structure": {"cell": {"a": 5.34, "b": 11.995, "c": 6.651, "beta": 106.5}, "sites": [["Ba", "2e", 0.2442, 0.25, 0.4781], ["In", "4f", 0.1569, 0.6, 0.1785], ["Si", "2e", 0.423, 0.25, 0.0115], ["Si", "4f", 0.3005, 0.5569, 0.709], ["O", "2e", 0.122, 0.25, 0.8686], ["O", "2e", 0.6387, 0.25, 0.8828], ["O", "4f", 0.0952, 0.5475, 0.8535], ["O", "4f", 0.1493, 0.6177, 0.4921], ["O", "4f", 0.4399, 0.0592, 0.6918], ["O", "4f", 0.4612, 0.1419, 0.1651]], "relaxed_in": "r²SCAN", "starting_structure": "a guess, made by putting other elements into another crystal's structure, and relaxing or resizing it with learned potentials"}, "ground_state": {"method": "r²SCAN", "program": "dft", "energy_above_hull_meV_per_atom": 0, "band_gap_eV": 3.81, "magnetic_order": "none"}, "notes_on_the_results": {"notes": ["Spin–orbit coupling doesn't change the gap in r²SCAN on this structure, and so is taken not to change HSE06's."], "on_the_method": {"known_error": "In our tests on crystals other than halides to which it gave 4 to 6 eV, HSE06 missed 14 measured band gaps by 0.4 eV on average, nearly always too narrow, and 28 edges of absorption by as much, either way."}}, "run_times": {"this_property": ["HSE06 single point with band energies (32 atoms, 12 k-points, bands at 7 k-points): 36 s on 16 vCPUs (AMD EPYC).", "r²SCAN+SOC single point with band energies (32 atoms, 24 k-points, with a search for the band edges over many further k-points): 36 s on 16 vCPUs (AMD EPYC).", "Together these used 19 vCPU-minutes.", "Of these, the runs added for a study of the band edges with spin–orbit coupling (methods run: r²SCAN+SOC) used 9.6 vCPU-minutes.", "A calculation may also rest on runs that weren't added for it."]}}